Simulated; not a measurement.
{"material": "P3₁21 Te(10-10) on F-43m ZnTe(110)", "family": "junctions of semiconductors and insulators", "design": {"substrate": "ZnTe", "film": "Te", "fit": 1}, "method": "One abrupt interface between two stoichiometric slabs in vacuum, at 0 K, with the film strained to the substrate. Indices are on the axes of each space group's standard setting. Each crystal was relaxed beforehand in r²SCAN+rVV10 in VASP. The learned potential PET-MAD ranked its faces and endings, and with D3 chose the arrangement, and but for magnetic metals and some other magnets set the film's thinning and inner displacements and each slab's far face, which DFT holds as they are. r²SCAN+rVV10 in our DFT code (PAW, 480 eV, dipole correction) relaxed up to 6 Å on each side of the interface, and the same atoms of each slab alone, for up to three pairs of endings. The values are those of the pair with the highest work of separation less the cost of its two cuts, which is the potential's less what the bare slabs gain in DFT. Band edges are those of the unstrained bulk crystals in HSE06, plus any spin–orbit shift from r²SCAN in VASP, lined up by the atoms' potentials in each slab's middle, and followed to the interface along any field there.", "check_against_measurements": {"summary": "The valence offsets were compared with published measurements on 103 pairs, whatever face was measured, and the conduction offsets on 40, many of them derived from measured gaps. They were 0.91 and 0.93 eV off (root mean square). Half of the valence offsets were within 0.38 eV, but 19 missed by over 1 eV, and the worst by 3.9 eV. Sorted afterwards, those with a face that is said to be made neutral by a partly filled plane, or with a warning of a field, did no better than predicting no change, and those with a gap of over 6 eV were about 1.2 eV off. The work and the dipole are unchecked. About a fifth of the library was added after this comparison: most of its magnets, ordered alloys and semimetals, every crystal of over 24 atoms, and those with Pr, Nd or a noble gas.", "properties": {"valence offset": {"bar": "missed, with a mean error in a change of 0.92 eV, against a bar of 0.35 and 1.76 for predicting no change", "least_change_taken_as_resolved": "0.95 eV"}, "conduction offset": {"bar": "missed, with a mean error in a change of 0.70 eV, against a bar of 0.35 and 1.42 for predicting no change", "least_change_taken_as_resolved": "0.95 eV"}}}, "known_limit": "Our DFT code often warns that a k-mesh, which is shifted off Γ, lacks the crystal's symmetry. For 107 bulk crystals with that warning, the HSE06 gaps were within 0.1 eV of VASP's. Its effect on the slabs is untested.", "warnings": ["Nothing tests how far the two crystals would react in time, or whether this interface could be grown. Other faces, endings or oxygen contents can give very different values."], "substrate": {"formula": "ZnTe", "space_group": "F-43m", "lattice_lengths_A": [6.085, 6.085, 6.085], "face": "(110)", "cells_in_the_ending": 1, "outer_planes_before_relaxing": "ZnTe, ZnTe at 2.2 Å", "on_the_relaxed_bare_face": "each element's outermost atom lies at a depth of 0.0 Å for Te and 0.7 Å for Zn", "hse06_gap_eV": 2.03, "r2scan_rvv10_gap_without_spin_orbit_coupling_eV": 1.83, "spin_orbit_coupling_included": true, "bare_ionisation_energy_eV": 5.37, "bare_electron_affinity_eV": 3.34}, "film": {"formula": "Te", "space_group": "P3_121", "lattice_lengths_A": [4.467, 4.467, 5.95], "face": "(10-10)", "cells_in_the_ending": 1, "outer_planes_before_relaxing": "Te, Te at 1.0 Å, Te at 2.1 Å", "note": "The lattice lengths are the unstrained crystal's, and the bare levels the strained film's.", "hse06_gap_eV": 0.41, "r2scan_rvv10_gap_without_spin_orbit_coupling_eV": 0.34, "spin_orbit_coupling_included": true, "bare_ionisation_energy_eV": 4.71, "bare_electron_affinity_eV": 4.3}, "fit": "1 cell of Te(10-10) on 1 of ZnTe(110), with [1-210] along [1-10], in 26.2 Å² and 36 atoms; the film is strained by +2.3% and −3.7% in the plane and −0.1% along its normal", "values": {"valence_offset_eV": 0.15, "conduction_offset_eV": -1.47, "work_of_separation_J_per_m2": 0.38, "shortest_distance_across_A": 2.92, "interface_dipole_eV": -0.51, "alignment": "between types I and II, as the two valence edges are nearly level"}, "standard_errors": {}, "definitions": {"valence_offset_eV": "The film's valence edge less the substrate's.", "conduction_offset_eV": "The film's conduction edge less the substrate's.", "work_of_separation_J_per_m2": "The energy to part the interface into two relaxed slabs, with the film still strained.", "shortest_distance_across_A": "The shortest distance between an atom of the substrate and one of the film.", "interface_dipole_eV": "How far joining raises the film's levels against the substrate's, from where a common vacuum level puts them."}, "search": ["the learned potential PET-MAD, with D3's dispersion, relaxed 32 placings, and has a work of separation of 0.42 J/m² for this one", "ZnTe ends, before relaxing and in one cell of its face, in ZnTe, ZnTe at 2.2 Å", "Te ends, before relaxing and in one cell of its face, in Te, Te at 1.0 Å, Te at 2.1 Å", "Te is chiral, and the search may have laid it in either hand"], "other_endings": [], "bonding": "shortest distance across 2.92 Å (Te–Zn, the film's atom first); contacts within 1.17 times their covalent radii and 0.7 Å of both atoms' shortest: Te–Zn 3.8 per nm² at 2.92 Å", "structure": {"cell_A": [[4.303, 0.0, 0.0], [0.0, 6.085, 0.0], [0.0, 0.0, 56.0]], "symbols": "Zn Te Zn Te Zn Te Zn Te Zn Te Zn Te Zn Te Zn Te Zn Te Te Te Te Te Te Te Te Te Te Te Te Te Te Te Te Te Te Te", "substrate_atoms": 18, "positions_from_the_learned_potential_A": [[4.3, 5.62, 8.23], [2.15, 4.4, 7.5], [2.15, 3.06, 9.76], [4.3, 1.53, 9.87], [0.0, 6.07, 12.01], [2.15, 4.55, 11.97], [2.15, 3.04, 14.14], [0.0, 1.52, 14.14], [0.0, 0.0, 16.29], [2.15, 4.56, 16.29], [2.15, 3.04, 18.44], [0.0, 1.52, 18.44], [4.3, 0.0, 20.59], [2.15, 4.57, 20.57], [2.15, 3.06, 22.74], [4.3, 1.53, 22.73], [0.0, 5.88, 24.7], [2.15, 4.43, 24.96], [3.16, 5.52, 48.5], [1.47, 3.47, 47.59], [3.2, 1.44, 46.5], [1.06, 5.37, 44.57], [3.65, 3.32, 43.58], [1.09, 1.29, 42.56], [3.24, 5.34, 40.72], [1.49, 3.32, 39.72], [3.24, 1.29, 38.69], [1.09, 5.34, 36.86], [3.65, 3.32, 35.85], [1.09, 1.29, 34.83], [3.24, 5.34, 32.99], [1.49, 3.32, 31.99], [3.21, 1.26, 30.94], [1.04, 5.15, 29.12], [3.66, 3.13, 28.13], [0.99, 1.1, 27.05]], "relaxed_positions_A": [[4.3, 5.62, 8.23], [2.15, 4.4, 7.5], [2.15, 3.06, 9.76], [4.3, 1.53, 9.87], [0.0, 6.07, 12.01], [2.15, 4.55, 11.97], [2.15, 3.04, 14.14], [0.0, 1.52, 14.14], [0.0, 0.0, 16.29], [2.15, 4.56, 16.29], [2.15, 3.04, 18.44], [0.0, 1.52, 18.44], [4.3, 0.0, 20.59], [2.15, 4.57, 20.58], [2.14, 3.06, 22.74], [4.29, 1.53, 22.75], [-0.01, 5.85, 24.67], [2.14, 4.41, 24.98], [3.17, 5.5, 48.47], [1.48, 3.46, 47.57], [3.2, 1.43, 46.47], [1.07, 5.36, 44.55], [3.65, 3.3, 43.55], [1.09, 1.27, 42.53], [3.25, 5.32, 40.69], [1.5, 3.3, 39.69], [3.24, 1.27, 38.67], [1.09, 5.32, 36.83], [3.65, 3.3, 35.82], [1.09, 1.27, 34.8], [3.25, 5.32, 32.96], [1.5, 3.3, 31.96], [3.24, 1.25, 30.91], [1.06, 5.19, 29.13], [3.66, 3.17, 28.17], [0.98, 1.13, 27.06]], "largest_force_eV_per_A": 0.022}, "run_times": ["structure search with the learned potential PET-MAD and D3 (36 atoms): 92 s on 16 vCPUs (AMD EPYC).", "r²SCAN+rVV10 potentials and edges of a bulk crystal in our DFT code, 2 runs (2 to 3 atoms): 4 s each on 16 vCPUs (AMD EPYC).", "HSE06 band edges of a bulk crystal in our DFT code, 2 runs (2 to 3 atoms): 7 to 26 s each on 16 vCPUs (AMD EPYC, Intel Xeon).", "r²SCAN+rVV10 relaxation of a slab in our DFT code, 3 runs (18 to 36 atoms): 17 to 70 s each on 16 vCPUs (AMD EPYC).", "r²SCAN+rVV10 single point of a slab in our DFT code, 3 runs (18 to 36 atoms): 11 to 34 s each on 16 vCPUs (AMD EPYC)."]}